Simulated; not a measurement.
{"material": "Fm-3m TiC(100) on Pnma Mg₂SiO₄(100)", "family": "metals on semiconductors and insulators", "design": {"substrate": "Mg2SiO4", "film": "TiC", "fit": 1}, "method": "One abrupt interface between two stoichiometric slabs in vacuum, at 0 K, with the film strained to the substrate. Indices are on the axes of each space group's standard setting. Each crystal was relaxed beforehand in r²SCAN+rVV10 in VASP. The learned potential PET-MAD ranked its faces and endings, and with D3 chose the arrangement, and but for magnetic metals and some other magnets set the film's thinning and inner displacements and each slab's far face, which DFT holds as they are. r²SCAN+rVV10 in our DFT code (PAW, 480 eV, dipole correction) relaxed up to 6 Å on each side of the interface, and the same atoms of each slab alone, for up to three pairs of endings. The values are those of the pair with the highest work of separation less the cost of its two cuts, which is the potential's less what the bare slabs gain in DFT. Band edges are those of the unstrained bulk crystals in HSE06, plus any spin–orbit shift from r²SCAN in VASP, lined up by the atoms' potentials in each slab's middle, and followed to the interface along any field there.", "check_against_measurements": {"summary": "The barriers were compared with published measurements on 249 pairs, whatever face was measured and with a pair's two barriers related by its measured gap, and were 0.45 eV off for electrons and 0.53 for holes (root mean square), with the largest misses on wide gaps. Their differences between two substrates under one metal beat predicting none, though for electrons only narrowly without the gaps of over 5 eV, but those between two metals on one substrate didn't: they were 0.44 eV off against 0.38, though 70% of those measured at 0.2 eV or more had the right sign. The works were compared with those of 62 pairs, mostly from liquid drops on ceramics or glass and then raised by 28% (the median by which the solid metals' calculated surface energies exceed their liquids' measured surface tensions), and were 0.76 J/m² too high on average, most of all on nitrides, SiC and diamond, and their differences were worse than predicting none (1.04 against 0.54 J/m²). The dipole is unchecked. Where two metals' barriers were calculated to differ by 0.65 eV or more, the measured difference was typically a third of that, so a ranking of metals is the calculation's, and may not hold in real contacts. The 25 electron barriers that were calculated at 0.6 eV or less, with 1.5 eV or more for holes, were 0.5 eV too low on average. About a fifth of the library was added after this comparison: most of its magnets, ordered alloys and semimetals, every crystal of over 24 atoms, and those with Pr, Nd or a noble gas. Eleven electron barriers with those metals, seven of them Cr's, were then 0.77 eV off, or 0.43 without Cr on BN, which was 2.2 eV too low. Three more were stopped unfinished.", "properties": {"electron barrier": {"bar": "missed, with an error in a change of substrate of 0.63 eV, against a bar of 0.40 and 1.31 for predicting no change", "least_change_taken_as_resolved": "0.65 eV"}, "hole barrier": {"bar": "missed, with an error in a change of substrate of 0.80 eV, against a bar of 0.40 and 1.71 for predicting no change", "least_change_taken_as_resolved": "0.8 eV"}}, "failed": {"a barrier's change between two metals on one substrate": "an error of 0.44 eV, against a bar of 0.40 and 0.38 for predicting no change", "work of separation": "an error in a change of 1.04 J/m², against a bar of 0.45 and 0.54 for predicting no change"}}, "warnings": ["Only those faces of Mg₂SiO₄ that have small cells were tried, so it may have one of lower energy.", "Nothing tests how far the two crystals would react in time, or whether this interface could be grown. Other faces, endings or oxygen contents can give very different values."], "caution": "Some of these results are doubtful; see the notes after them.", "substrate": {"formula": "Mg2SiO4", "space_group": "Pnma", "lattice_lengths_A": [10.116, 5.941, 4.739], "face": "(100)", "cells_in_the_ending": 1, "outer_planes_before_relaxing": "Mg, O₂ at 0.6 Å, SiO at 1.3 Å, O at 1.7 Å", "on_the_relaxed_bare_face": "each element's outermost atom lies at a depth of 0.0 Å for Mg, 0.2 Å for O and 0.9 Å for Si", "hse06_gap_eV": 6.78, "r2scan_rvv10_gap_without_spin_orbit_coupling_eV": 5.67, "spin_orbit_coupling_included": false, "bare_ionisation_energy_eV": 6.57, "bare_electron_affinity_eV": -0.21}, "film": {"formula": "TiC", "space_group": "Fm-3m", "lattice_lengths_A": [4.326, 4.326, 4.326], "face": "(100)", "cells_in_the_ending": 1, "outer_planes_before_relaxing": "TiC, TiC at 2.2 Å", "on_the_relaxed_bare_face": "each element's outermost atom lies at a depth of 0.0 Å for C and 0.1 Å for Ti", "note": "The lattice lengths are the unstrained crystal's, and the bare levels the strained film's.", "bare_work_function_eV": 4.58}, "fit": "6 cells of TiC(100) on 2 of Mg₂SiO₄(100), with [011] along [010], in 56.3 Å² and 184 atoms; the film is strained by +3.3% and −2.9% in the plane and +0.1% along its normal", "values": {"electron_barrier_eV": 3.6, "hole_barrier_eV": 3.18, "work_of_separation_J_per_m2": 1.15, "shortest_distance_across_A": 2.16, "interface_dipole_eV": 1.18}, "standard_errors": {}, "definitions": {"electron_barrier_eV": "The substrate's conduction edge less the Fermi level.", "hole_barrier_eV": "The Fermi level less the substrate's valence edge.", "work_of_separation_J_per_m2": "The energy to part the interface into two relaxed slabs, with the film still strained.", "shortest_distance_across_A": "The shortest distance between an atom of the substrate and one of the film.", "interface_dipole_eV": "How far joining raises the film's levels against the substrate's, from where a common vacuum level puts them."}, "search": ["the learned potential PET-MAD, with D3's dispersion, relaxed 32 placings, and has a work of separation of 1.41 J/m² for this one", "Mg₂SiO₄ ends, before relaxing and in one cell of its face, in Mg, O₂ at 0.6 Å, SiO at 1.3 Å, O at 1.7 Å", "TiC ends, before relaxing and in one cell of its face, in TiC, TiC at 2.2 Å"], "other_endings": [], "bonding": "shortest distance across 2.16 Å (C–Mg, the film's atom first); contacts within 1.17 times their covalent radii and 0.7 Å of both atoms' shortest: C–Mg 3.6 per nm² at 2.16–2.20 Å, Ti–O 7.1 per nm² at 2.33–2.58 Å, Ti–Mg 3.6 per nm² at 2.77 Å", "structure": {"cell_A": [[0.0, 5.941, 0.0], [-9.479, 0.0, 0.0], [0.0, 0.0, 46.08]], "symbols": "Mg O O Si O O Mg Mg O O Si O O Mg Mg O O Si O O Mg Mg O O Si O O Mg Mg O O Si O O Mg Mg O O Si O O Mg Mg O O Si O O Mg Mg O O Si O O Mg Mg O O Si O O Mg Mg O O Si O O Mg Mg O O Si O O Mg Mg O O Si O O Mg Mg O O Si O O Mg Mg O O Si O O Mg Mg O O Si O O Mg Mg O O Si O O Mg Ti C Ti C Ti C Ti C Ti C Ti C Ti C Ti C Ti C Ti C Ti C Ti C Ti C Ti C Ti C Ti C Ti C Ti C Ti C Ti C Ti C Ti C Ti C Ti C Ti C Ti C Ti C Ti C Ti C Ti C Ti C Ti C Ti C Ti C Ti C Ti C", "substrate_atoms": 112, "positions_from_the_learned_potential_A": [[-2.56, 4.46, 7.06], [-3.42, 0.15, 7.27], [-3.41, 2.82, 7.27], [-2.76, 1.49, 7.94], [-1.18, 1.49, 8.1], [-1.27, 4.46, 8.45], [-4.77, 2.93, 8.93], [-4.78, 0.05, 8.93], [-3.47, 1.49, 9.46], [-3.62, 4.46, 9.85], [-2.02, 4.46, 9.95], [-1.31, 5.75, 10.64], [-1.31, 3.16, 10.64], [-2.35, 1.49, 11.18], [-4.69, 4.46, 11.75], [-3.68, 0.19, 12.36], [-3.68, 2.78, 12.36], [-4.39, 1.49, 13.06], [-1.27, 1.49, 13.09], [-1.05, 4.46, 13.46], [-2.37, 2.97, 14.01], [-2.37, 0.0, 14.01], [-3.69, 1.49, 14.56], [-3.47, 4.46, 14.94], [-0.35, 4.46, 14.96], [-1.06, 5.75, 15.67], [-1.06, 3.16, 15.67], [-0.04, 1.49, 16.28], [-2.41, 4.46, 16.81], [-3.43, 0.19, 17.42], [-3.43, 2.78, 17.42], [-2.72, 1.49, 18.12], [-1.1, 1.49, 18.15], [-1.32, 4.46, 18.52], [-4.74, 2.97, 19.07], [-4.74, 0.0, 19.07], [-3.42, 1.49, 19.62], [-3.64, 4.46, 20.0], [-2.02, 4.46, 20.02], [-1.31, 5.75, 20.73], [-1.31, 3.16, 20.73], [-2.32, 1.49, 21.3], [-4.76, 4.45, 21.93], [-3.72, 0.19, 22.36], [-3.72, 2.78, 22.36], [-4.41, 1.48, 23.08], [-1.23, 1.49, 23.15], [-1.03, 4.45, 23.62], [-2.38, 3.01, 24.02], [-2.38, 5.9, 24.02], [-3.57, 1.48, 24.5], [-3.49, 4.46, 24.78], [-0.49, 4.45, 25.21], [-1.24, 5.8, 25.77], [-1.24, 3.11, 25.77], [-0.28, 1.48, 26.1], [-7.3, 4.46, 7.06], [-8.16, 0.15, 7.27], [-8.15, 2.82, 7.27], [-7.5, 1.49, 7.94], [-5.91, 1.49, 8.1], [-6.01, 4.46, 8.45], [-0.04, 2.93, 8.93], [-0.04, 0.05, 8.93], [-8.21, 1.49, 9.46], [-8.36, 4.46, 9.85], [-6.76, 4.46, 9.95], [-6.05, 5.75, 10.64], [-6.05, 3.16, 10.64], [-7.09, 1.49, 11.18], [-9.43, 4.46, 11.75], [-8.42, 0.19, 12.36], [-8.42, 2.78, 12.36], [-9.13, 1.49, 13.06], [-6.01, 1.49, 13.09], [-5.79, 4.46, 13.46], [-7.11, 2.97, 14.01], [-7.11, 0.0, 14.01], [-8.43, 1.49, 14.56], [-8.21, 4.46, 14.94], [-5.09, 4.46, 14.96], [-5.8, 5.75, 15.67], [-5.8, 3.16, 15.67], [-4.78, 1.49, 16.28], [-7.15, 4.46, 16.81], [-8.17, 0.19, 17.42], [-8.17, 2.78, 17.42], [-7.46, 1.49, 18.12], [-5.84, 1.49, 18.15], [-6.06, 4.46, 18.52], [0.0, 2.97, 19.07], [0.0, 0.0, 19.07], [-8.16, 1.49, 19.62], [-8.38, 4.46, 20.0], [-6.76, 4.46, 20.02], [-6.05, 5.75, 20.73], [-6.05, 3.16, 20.73], [-7.06, 1.49, 21.37], [-9.41, 4.46, 21.91], [-8.38, 0.18, 22.49], [-8.38, 2.79, 22.49], [-9.1, 1.49, 23.15], [-6.01, 1.49, 23.28], [-5.89, 4.45, 23.74], [-7.15, 3.0, 24.32], [-7.15, 5.91, 24.33], [-8.44, 1.49, 24.68], [-8.36, 4.46, 25.17], [-5.02, 4.45, 25.17], [-5.57, 5.81, 25.91], [-5.57, 3.1, 25.91], [-4.5, 1.48, 26.1], [-6.78, 1.48, 38.92], [-8.36, 5.94, 39.02], [-8.36, 5.94, 36.84], [-6.78, 1.48, 36.85], [-6.78, 1.48, 34.69], [-8.36, 5.93, 34.7], [-8.37, 0.0, 32.55], [-6.78, 1.48, 32.55], [-6.76, 1.48, 30.42], [-8.36, 5.94, 30.41], [-8.34, 5.92, 28.39], [-6.8, 1.48, 28.23], [-3.62, 1.48, 38.92], [-5.2, 5.94, 39.02], [-5.2, 5.94, 36.84], [-3.62, 1.48, 36.85], [-3.62, 1.48, 34.69], [-5.2, 5.93, 34.7], [-5.19, 0.0, 32.54], [-3.62, 1.48, 32.52], [-3.62, 1.48, 30.34], [-5.2, 5.94, 30.36], [-5.27, 5.91, 28.25], [-3.63, 1.48, 28.1], [-0.46, 1.48, 38.92], [-2.04, 5.94, 39.02], [-2.04, 5.94, 36.84], [-0.46, 1.48, 36.85], [-0.46, 1.48, 34.69], [-2.04, 5.93, 34.7], [-2.05, 0.0, 32.53], [-0.47, 1.48, 32.54], [-0.48, 1.48, 30.39], [-2.05, 0.0, 30.33], [-2.02, 5.91, 28.2], [-0.43, 1.48, 28.23], [-6.78, 4.45, 38.92], [-8.36, 2.97, 39.02], [-8.36, 2.97, 36.84], [-6.78, 4.45, 36.85], [-6.78, 4.45, 34.69], [-8.36, 2.96, 34.7], [-8.37, 2.97, 32.55], [-6.78, 4.45, 32.55], [-6.76, 4.45, 30.44], [-8.36, 2.96, 30.41], [-8.34, 2.99, 28.39], [-6.8, 4.45, 28.31], [-3.62, 4.45, 38.92], [-5.2, 2.97, 39.02], [-5.2, 2.97, 36.84], [-3.62, 4.45, 36.85], [-3.62, 4.45, 34.69], [-5.2, 2.96, 34.7], [-5.19, 2.97, 32.54], [-3.62, 4.45, 32.53], [-3.62, 4.45, 30.36], [-5.2, 2.96, 30.36], [-5.27, 3.0, 28.26], [-3.62, 4.45, 28.18], [-0.46, 4.45, 38.92], [-2.04, 2.97, 39.02], [-2.04, 2.97, 36.84], [-0.46, 4.45, 36.85], [-0.46, 4.45, 34.69], [-2.04, 2.96, 34.7], [-2.05, 2.97, 32.53], [-0.47, 4.45, 32.54], [-0.48, 4.45, 30.41], [-2.05, 2.96, 30.33], [-2.02, 3.0, 28.2], [-0.43, 4.45, 28.28]], "relaxed_positions_A": [[-2.56, 4.46, 7.06], [-3.42, 0.15, 7.27], [-3.41, 2.82, 7.27], [-2.76, 1.49, 7.94], [-1.18, 1.49, 8.1], [-1.27, 4.46, 8.45], [-4.77, 2.93, 8.93], [-4.78, 0.05, 8.93], [-3.47, 1.49, 9.46], [-3.62, 4.46, 9.85], [-2.02, 4.46, 9.95], [-1.31, 5.75, 10.64], [-1.31, 3.16, 10.64], [-2.35, 1.49, 11.18], [-4.69, 4.46, 11.75], [-3.68, 0.19, 12.36], [-3.68, 2.78, 12.36], [-4.39, 1.49, 13.06], [-1.27, 1.49, 13.09], [-1.05, 4.46, 13.46], [-2.37, 2.97, 14.01], [-2.37, 0.0, 14.01], [-3.69, 1.49, 14.56], [-3.47, 4.46, 14.94], [-0.35, 4.46, 14.96], [-1.06, 5.75, 15.67], [-1.06, 3.16, 15.67], [-0.04, 1.49, 16.28], [-2.41, 4.46, 16.81], [-3.43, 0.19, 17.42], [-3.43, 2.78, 17.42], [-2.72, 1.49, 18.12], [-1.1, 1.49, 18.15], [-1.32, 4.46, 18.52], [-4.74, 2.97, 19.07], [-4.74, 0.0, 19.07], [-3.42, 1.49, 19.62], [-3.64, 4.46, 20.0], [-2.02, 4.46, 20.02], [-1.31, 5.75, 20.73], [-1.31, 3.16, 20.73], [-2.32, 1.49, 21.29], [-4.76, 4.46, 21.92], [-3.71, 0.19, 22.37], [-3.71, 2.78, 22.37], [-4.4, 1.48, 23.09], [-1.23, 1.48, 23.16], [-1.03, 4.45, 23.62], [-2.38, 3.01, 24.02], [-2.38, 5.9, 24.02], [-3.55, 1.48, 24.51], [-3.48, 4.45, 24.79], [-0.48, 4.45, 25.21], [-1.23, 5.79, 25.79], [-1.23, 3.12, 25.79], [-0.3, 1.48, 26.09], [-7.3, 4.46, 7.06], [-8.16, 0.15, 7.27], [-8.15, 2.82, 7.27], [-7.5, 1.49, 7.94], [-5.91, 1.49, 8.1], [-6.01, 4.46, 8.45], [-0.04, 2.93, 8.93], [-0.04, 0.05, 8.93], [-8.21, 1.49, 9.46], [-8.36, 4.46, 9.85], [-6.76, 4.46, 9.95], [-6.05, 5.75, 10.64], [-6.05, 3.16, 10.64], [-7.09, 1.49, 11.18], [-9.43, 4.46, 11.75], [-8.42, 0.19, 12.36], [-8.42, 2.78, 12.36], [-9.13, 1.49, 13.06], [-6.01, 1.49, 13.09], [-5.79, 4.46, 13.46], [-7.11, 2.97, 14.01], [-7.11, 0.0, 14.01], [-8.43, 1.49, 14.56], [-8.21, 4.46, 14.94], [-5.09, 4.46, 14.96], [-5.8, 5.75, 15.67], [-5.8, 3.16, 15.67], [-4.78, 1.49, 16.28], [-7.15, 4.46, 16.81], [-8.17, 0.19, 17.42], [-8.17, 2.78, 17.42], [-7.46, 1.49, 18.12], [-5.84, 1.49, 18.15], [-6.06, 4.46, 18.52], [0.0, 2.97, 19.07], [0.0, 0.0, 19.07], [-8.16, 1.49, 19.62], [-8.38, 4.46, 20.0], [-6.76, 4.46, 20.02], [-6.05, 5.75, 20.73], [-6.05, 3.16, 20.73], [-7.06, 1.49, 21.35], [-9.42, 4.46, 21.9], [-8.38, 0.18, 22.5], [-8.38, 2.79, 22.5], [-9.1, 1.48, 23.15], [-6.0, 1.48, 23.3], [-5.89, 4.45, 23.77], [-7.15, 3.01, 24.29], [-7.15, 5.9, 24.29], [-8.44, 1.48, 24.7], [-8.34, 4.45, 25.18], [-5.01, 4.45, 25.2], [-5.54, 5.8, 25.97], [-5.54, 3.11, 25.97], [-4.5, 1.48, 26.1], [-6.78, 1.48, 38.97], [-8.36, 5.94, 39.07], [-8.36, 5.94, 36.89], [-6.79, 1.48, 36.9], [-6.78, 1.49, 34.74], [-8.36, 5.94, 34.75], [-8.37, -0.0, 32.6], [-6.78, 1.48, 32.59], [-6.76, 1.48, 30.47], [-8.37, 5.94, 30.46], [-8.35, 5.92, 28.43], [-6.81, 1.48, 28.28], [-3.62, 1.48, 38.97], [-5.2, 5.94, 39.07], [-5.2, 5.94, 36.89], [-3.63, 1.48, 36.9], [-3.62, 1.49, 34.74], [-5.2, 5.94, 34.75], [-5.19, -0.0, 32.59], [-3.62, 1.48, 32.57], [-3.63, 1.48, 30.4], [-5.2, 5.94, 30.41], [-5.27, 5.91, 28.28], [-3.64, 1.48, 28.13], [-0.47, 1.48, 38.97], [-2.04, 5.94, 39.07], [-2.04, 5.94, 36.89], [-0.47, 1.48, 36.9], [-0.47, 1.49, 34.74], [-2.04, 5.94, 34.75], [-2.05, -0.0, 32.58], [-0.47, 1.48, 32.58], [-0.49, 1.48, 30.44], [-2.05, 0.0, 30.38], [-2.03, 5.91, 28.24], [-0.42, 1.48, 28.25], [-6.78, 4.45, 38.97], [-8.36, 2.97, 39.07], [-8.36, 2.97, 36.89], [-6.79, 4.45, 36.9], [-6.78, 4.46, 34.74], [-8.36, 2.97, 34.75], [-8.37, 2.97, 32.6], [-6.78, 4.45, 32.6], [-6.77, 4.45, 30.48], [-8.37, 2.96, 30.46], [-8.35, 2.98, 28.43], [-6.82, 4.45, 28.34], [-3.62, 4.45, 38.97], [-5.2, 2.97, 39.07], [-5.2, 2.97, 36.89], [-3.63, 4.45, 36.9], [-3.62, 4.46, 34.74], [-5.2, 2.97, 34.75], [-5.19, 2.97, 32.59], [-3.62, 4.45, 32.57], [-3.63, 4.45, 30.4], [-5.2, 2.97, 30.41], [-5.27, 3.0, 28.28], [-3.62, 4.45, 28.22], [-0.47, 4.45, 38.97], [-2.04, 2.97, 39.07], [-2.04, 2.97, 36.89], [-0.47, 4.45, 36.9], [-0.47, 4.46, 34.74], [-2.04, 2.97, 34.75], [-2.05, 2.97, 32.58], [-0.47, 4.45, 32.59], [-0.49, 4.45, 30.45], [-2.05, 2.96, 30.38], [-2.03, 2.99, 28.24], [-0.43, 4.45, 28.32]], "largest_force_eV_per_A": 0.056}, "notes_on_the_results": {"known_limit": "Against measurements of liquid metals on crystals with a gap, this method's works of separation did worse than predicting no change. They are those of ideal, clean faces, and can be many times the measured ones, above all on diamond, SiC and nitrides. "}, "run_times": ["structure search with the learned potential PET-MAD and D3 (184 atoms): 511 s on 16 vCPUs (AMD EPYC).", "r²SCAN+rVV10 potentials and edges of a bulk crystal in our DFT code (28 atoms): 7 s on 16 vCPUs (Intel Xeon).", "HSE06 band edges of a bulk crystal in our DFT code (28 atoms): 14 s on 16 vCPUs (Intel Xeon).", "r²SCAN+rVV10 relaxation of a slab in our DFT code, 3 runs (72 to 184 atoms): 60 to 749 s each on 16 vCPUs (AMD EPYC, Intel Xeon).", "r²SCAN+rVV10 single point of a slab in our DFT code, 3 runs (72 to 184 atoms): 33 to 419 s each on 16 vCPUs (AMD EPYC, Intel Xeon)."]}